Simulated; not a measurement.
{"formula": "Ba5SbP2", "space_group": "I4/mcm", "property": "band gap", "method": {"name": "HSE06, without phonons or spin–orbit coupling", "program": "dft", "known_error": "We have no test on such magnets, and in our tests on 44 magnetic insulators of 3d metals HSE06 missed the measured gap by 0.7 eV on average."}, "notes": ["The least direct gap is taken within one spin.", "HSE06's band edges were sought on its k-mesh, at points where the ground state's bands lie at or near their edges, and where its own levels pointed to a narrower gap. So a place that symmetry doesn't fix is usually taken from those bands, and is only rough.", "HSE06 with spin–orbit coupling isn't set up here for magnets.", "Spin–orbit coupling, which is left out, may change this gap.", "Coordinates of k are in the reciprocal axes of the conventional cell."], "caution": "The crystal's structure or ground state is in some doubt; see the notes after the results.", "values": {"band_gap_eV": 0.08, "gap_type": "indirect", "valence_top_at": "near k = (0.5, 0, 0)", "conduction_bottom_at": "near k = (0.43, 0.43, 0.02)", "least_direct_gap_eV": 0.25, "least_direct_gap_at": "near k = (0.43, 0.39, 0.02)", "band_gap_with_spin_orbit_eV": null}, "structure": {"cell": {"a": 8.871, "c": 15.254}, "sites": [["Ba", "4c", 0, 0, 0], ["Ba", "16l", 0.1521, 0.6521, 0.1328], ["Sb", "4a", 0, 0, 0.25], ["P", "8h", 0.3437, 0.8437, 0]], "relaxed_in": "r²SCAN+rVV10", "starting_structure": "a guess, made by putting other elements into another crystal's structure, and relaxing or resizing it with learned potentials"}, "ground_state": {"method": "r²SCAN+rVV10", "program": "dft", "energy_above_hull_meV_per_atom": 0, "band_gap_eV": 0.0, "band_gap_with_spin_orbit_eV": 0.0, "magnetic_order": "ferromagnetic", "kind_of_order_is_decided_in_this_method": false}, "notes_on_the_results": {"notes": ["Both edges belong to the majority spin.", "The remaining notes are on the crystal's structure and ground state.", "The magnetic order is undecided, since a rougher run with opposed spins, which are slight within the atomic spheres, ended near or below parallel spins and wasn't followed up. DFT often gives a metal weak moments that the real one lacks, so this one's may not be real.", "The ground state's bands, in r²SCAN+rVV10, touch or overlap only slightly, and that functional can close a real gap."]}, "run_times": {"this_property": ["HSE06 single point with band energies, 3 runs (16 atoms, 3×3×3 k-mesh, spin-polarised): from 66 s (bands at 7 k-points) to 97 s (bands at 10 k-points) on 16 vCPUs (AMD EPYC), summing to 4.1 min."]}}